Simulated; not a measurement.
{"formula": "KBa2P5", "space_group": "Cmc2_1", "property": "band gap", "method": {"name": "HSE06, without phonons or spin–orbit coupling, but for the values that name the coupling", "program": "dft", "known_error": "In our tests on 150 semiconductors to which it gave 1 to 4 eV, HSE06 missed the measured gap by 0.3 eV on average, and was up to about 1 eV too narrow in ionic ones."}, "notes": ["HSE06's band edges were sought on its k-mesh, at points where the ground state's bands lie at or near their edges, and where its own levels pointed to a narrower gap. So a place that symmetry doesn't fix is usually taken from those bands, and is only rough.", "Coordinates of k are in the reciprocal axes of the conventional cell."], "values": {"band_gap_eV": 1.15, "gap_type": "indirect", "valence_top_at": "Γ", "conduction_bottom_at": "near k = (0.63, 0, 0)", "least_direct_gap_eV": 1.4, "least_direct_gap_at": "Γ", "band_gap_with_spin_orbit_eV": 1.15}, "structure": {"cell": {"a": 7.384, "b": 10.249, "c": 11.395}, "sites": [["K", "4a", 0, 0.2434, 0], ["Ba", "4a", 0, 0.1409, 0.3757], ["Ba", "4a", 0, 0.4077, 0.6677], ["P", "4a", 0, 0.0667, 0.6593], ["P", "8b", 0.1548, 0.4395, 0.3992], ["P", "8b", 0.2448, 0.1576, 0.7356]], "relaxed_in": "r²SCAN+rVV10", "starting_structure": "a guess, made by putting other elements into another crystal's structure, and relaxing or resizing it with learned potentials"}, "ground_state": {"method": "r²SCAN+rVV10", "program": "dft", "energy_above_hull_meV_per_atom": 7, "band_gap_eV": 0.7, "magnetic_order": "none"}, "notes_on_the_results": {"notes": ["Spin–orbit coupling doesn't change the gap in r²SCAN on this structure, and so is taken not to change HSE06's."]}, "run_times": {"this_property": ["HSE06 single point with band energies (16 atoms, 63 k-points, bands at 8 k-points): 29 s on 32 vCPUs (AMD EPYC).", "r²SCAN single point, 2 runs (16 atoms): 6 s (18 k-points) and 16 s (108 k-points) on 4 vCPUs (AMD EPYC).", "r²SCAN single point with band energies (16 atoms, 48 k-points, bands at 71 k-points): 17 s on 16 vCPUs (Intel Xeon).", "r²SCAN single point with band energies (16 atoms, 48 k-points, bands at 12 k-points): 17 s on 4 vCPUs (Intel Xeon).", "r²SCAN+SOC single point with band energies (16 atoms, 48 k-points, with a search for the band edges over many further k-points): 1.8 min on 16 vCPUs (Intel Xeon).", "Together these used 51 vCPU-minutes.", "Of these, the runs added for a study of the band edges with spin–orbit coupling (methods run: r²SCAN, r²SCAN+SOC) used 36 vCPU-minutes.", "A calculation may also rest on runs that weren't added for it."]}}